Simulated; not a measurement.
{"material": "P-6m2 WN(10-10) on I23 Bi₁₂SiO₂₀(110)", "family": "metals on semiconductors and insulators", "design": {"substrate": "Bi12SiO20", "film": "WN", "fit": 1}, "method": "One abrupt interface between two stoichiometric slabs in vacuum, at 0 K, with the film strained to the substrate. Indices are on the axes of each space group's standard setting. Each crystal was relaxed beforehand in r²SCAN+rVV10 in VASP. The learned potential PET-MAD ranked its faces and endings, and with D3 chose the arrangement, and but for magnetic metals and some other magnets set the film's thinning and inner displacements and each slab's far face, which DFT holds as they are. r²SCAN+rVV10 in our DFT code (PAW, 480 eV, dipole correction) relaxed up to 6 Å on each side of the interface, and the same atoms of each slab alone, for up to three pairs of endings. The values are those of the pair with the highest work of separation less the cost of its two cuts, which is the potential's less what the bare slabs gain in DFT. Band edges are those of the unstrained bulk crystals in HSE06, plus any spin–orbit shift, lined up by the atoms' potentials in each slab's middle, and followed to the interface along any field there. The spin–orbit shifts of Bi₁₂SiO₂₀ are HSE06's own, on that build. They're how far the whole zone's edges move, against the mean potential, when the coupling is turned on.", "check_against_measurements": {"summary": "The barriers were compared with published measurements on 249 pairs, whatever face was measured and with a pair's two barriers related by its measured gap, and were 0.45 eV off for electrons and 0.53 for holes (root mean square), with the largest misses on wide gaps. Their differences between two substrates under one metal beat predicting none, though for electrons only narrowly without the gaps of over 5 eV, but those between two metals on one substrate didn't: they were 0.44 eV off against 0.38, though 70% of those measured at 0.2 eV or more had the right sign. The works were compared with those of 62 pairs, mostly from liquid drops on ceramics or glass and then raised by 28% (the median by which the solid metals' calculated surface energies exceed their liquids' measured surface tensions), and were 0.76 J/m² too high on average, most of all on nitrides, SiC and diamond, and their differences were worse than predicting none (1.04 against 0.54 J/m²). The dipole is unchecked. Where two metals' barriers were calculated to differ by 0.65 eV or more, the measured difference was typically a third of that, so a ranking of metals is the calculation's, and may not hold in real contacts. The 25 electron barriers that were calculated at 0.6 eV or less, with 1.5 eV or more for holes, were 0.5 eV too low on average. About a fifth of the library was added after this comparison: most of its magnets, ordered alloys and semimetals, every crystal of over 24 atoms, and those with Pr, Nd or a noble gas. Eleven electron barriers with those metals, seven of them Cr's, were then 0.77 eV off, or 0.43 without Cr on BN, which was 2.2 eV too low. Three more were stopped unfinished.", "properties": {"electron barrier": {"bar": "missed, with an error in a change of substrate of 0.63 eV, against a bar of 0.40 and 1.31 for predicting no change", "least_change_taken_as_resolved": "0.65 eV"}, "hole barrier": {"bar": "missed, with an error in a change of substrate of 0.80 eV, against a bar of 0.40 and 1.71 for predicting no change", "least_change_taken_as_resolved": "0.8 eV"}}, "failed": {"a barrier's change between two metals on one substrate": "an error of 0.44 eV, against a bar of 0.40 and 0.38 for predicting no change", "work of separation": "an error in a change of 1.04 J/m², against a bar of 0.45 and 0.54 for predicting no change"}}, "known_limit": "Against measurements of liquid metals on crystals with a gap, this method's works of separation did worse than predicting no change. They are those of ideal, clean faces, and can be many times the measured ones, above all on diamond, SiC and nitrides.", "warnings": ["Only those faces of Bi₁₂SiO₂₀ that have small cells were tried, so it may have one of lower energy.", "Nothing tests how far the two crystals would react in time, or whether this interface could be grown. Other faces, endings or oxygen contents can give very different values."], "caution": "Some of these results are doubtful; see the notes after them.", "substrate": {"formula": "Bi12SiO20", "space_group": "I23", "lattice_lengths_A": [10.07, 10.07, 10.07], "face": "(110)", "cells_in_the_ending": 1, "outer_planes_before_relaxing": "Bi, O₄ at 0.9 Å, Bi₂ at 1.3 Å, O₂ at 1.9 Å (the cut goes through a plane of Bi₂, and leaves it partly filled, with Bi)", "on_the_relaxed_bare_face": "each element's outermost atom lies at a depth of 0.0 Å for Bi, 0.3 Å for O and 3.3 Å for Si", "hse06_gap_eV": 3.2, "r2scan_rvv10_gap_without_spin_orbit_coupling_eV": 2.82, "spin_orbit_coupling_included": true, "bare_ionisation_energy_eV": 6.2, "bare_electron_affinity_eV": 3.0}, "film": {"formula": "WN", "space_group": "P-6m2", "lattice_lengths_A": [2.845, 2.845, 2.888], "face": "(10-10)", "cells_in_the_ending": 1, "outer_planes_before_relaxing": "N, W at 0.8 Å, N at 2.5 Å", "on_the_relaxed_bare_face": "each element's outermost atom lies at a depth of 0.0 Å for N and 0.7 Å for W", "note": "The lattice lengths are the unstrained crystal's, and the bare levels the strained film's.", "bare_work_function_eV": 5.14}, "fit": "9 cells of WN(10-10) on 1 of Bi₁₂SiO₂₀(110), with [0001] along [1-1-1], in 71.7 Å² and 189 atoms; the film is strained by +0.7% and −3.7% in the plane and +1.3% along its normal", "values": {"electron_barrier_eV": 1.86, "hole_barrier_eV": 1.34, "work_of_separation_J_per_m2": 0.42, "shortest_distance_across_A": 2.78, "interface_dipole_eV": 0.28}, "standard_errors": {}, "definitions": {"electron_barrier_eV": "The substrate's conduction edge less the Fermi level.", "hole_barrier_eV": "The Fermi level less the substrate's valence edge.", "work_of_separation_J_per_m2": "The energy to part the interface into two relaxed slabs, with the film still strained.", "shortest_distance_across_A": "The shortest distance between an atom of the substrate and one of the film.", "interface_dipole_eV": "How far joining raises the film's levels against the substrate's, from where a common vacuum level puts them."}, "search": ["the learned potential PET-MAD, with D3's dispersion, relaxed 32 placings, and has a work of separation of 0.28 J/m² for this one", "Bi₁₂SiO₂₀ ends, before relaxing and in one cell of its face, in Bi, O₄ at 0.9 Å, Bi₂ at 1.3 Å, O₂ at 1.9 Å (the cut goes through a plane of Bi₂, and leaves it partly filled, with Bi)", "WN ends, before relaxing and in one cell of its face, in N, W at 0.8 Å, N at 2.5 Å"], "other_endings": [], "bonding": "shortest distance across 2.78 Å (N–Bi, the film's atom first); contacts within 1.17 times their covalent radii and 0.7 Å of both atoms' shortest: W–Bi 1.4 per nm² at 3.21 Å", "structure": {"cell_A": [[8.721, 0.0, 0.0], [-2.907, 8.222, 0.0], [0.0, 0.0, 48.0]], "symbols": "Bi O O O O Bi Bi O O O Bi Bi Bi O Si O O O O O Bi Bi Bi O O O Bi Bi O O O O Bi Bi O O O O Bi Bi O O O Bi Bi Bi O Si O O O O O Bi Bi Bi O O O Bi Bi O O O O Bi Bi O O O O Bi Bi O O O Bi Bi Bi O Si O O O O O Bi Bi Bi O O O Bi Bi O O O O Bi W N W N W N W N W N W N W N W N W N W N W N W N W N W N W N W N W N W N W N W N W N W N W N W N W N W N W N W N W N W N W N W N W N W N W N W N W N W N W N W N W N W N W N W N W N", "substrate_atoms": 99, "positions_from_the_learned_potential_A": [[3.47, 3.19, 7.17], [1.59, 1.89, 7.46], [2.06, 4.57, 7.77], [1.92, 7.92, 7.85], [-1.05, 3.58, 7.98], [2.67, 0.12, 8.32], [6.58, 5.4, 8.36], [4.86, 4.26, 8.51], [3.65, 1.93, 8.96], [5.26, 7.29, 9.22], [0.71, 3.27, 8.97], [2.71, 6.47, 9.09], [5.87, 1.79, 9.45], [0.63, 5.91, 9.61], [5.8, 8.16, 10.48], [2.39, 8.22, 10.55], [6.92, 5.02, 10.45], [1.66, 0.06, 10.38], [8.1, 1.47, 10.49], [5.29, 2.65, 11.32], [-0.1, 6.06, 11.54], [5.06, 4.82, 11.62], [2.81, 2.0, 11.85], [5.4, 7.44, 11.9], [0.61, 4.08, 12.12], [2.28, 6.17, 12.36], [2.86, 8.16, 12.66], [-0.75, 2.69, 12.86], [3.64, 0.46, 13.01], [6.44, 4.75, 13.2], [3.53, 3.5, 13.25], [1.15, 1.62, 13.3], [-1.99, 7.75, 14.0], [2.15, 4.82, 14.1], [4.05, 5.73, 14.8], [7.94, 0.39, 14.86], [-0.58, 3.54, 14.91], [2.13, 7.7, 15.1], [5.69, 4.3, 15.24], [3.83, 1.31, 15.45], [2.13, 0.14, 15.77], [6.55, 6.06, 15.96], [2.36, 3.33, 16.27], [3.83, 7.39, 16.27], [-0.04, 2.27, 16.47], [-0.04, 6.02, 16.59], [6.55, 1.7, 16.75], [2.91, 4.11, 17.61], [-0.53, 4.11, 17.61], [4.05, 0.87, 17.61], [4.56, 4.11, 17.61], [2.36, 5.67, 17.61], [-0.58, 6.74, 18.48], [5.69, 1.96, 18.64], [2.15, 0.71, 18.75], [5.69, 6.07, 18.96], [2.36, 3.33, 18.96], [3.53, 8.19, 19.27], [-0.58, 2.05, 19.46], [-0.04, 4.04, 19.78], [2.15, 6.8, 19.99], [6.55, 4.57, 20.13], [3.53, 0.64, 20.32], [-2.28, 7.62, 20.37], [4.05, 5.73, 20.42], [3.83, 3.64, 21.13], [7.97, 0.71, 21.22], [1.15, 1.62, 21.92], [2.13, 4.5, 21.98], [2.33, 7.65, 22.03], [-0.78, 3.58, 22.22], [2.78, 0.19, 22.36], [6.73, 5.42, 22.57], [5.05, 4.21, 22.86], [3.64, 1.94, 23.12], [5.22, 7.54, 23.33], [0.95, 3.31, 23.39], [2.86, 6.38, 23.62], [5.75, 1.94, 23.69], [0.72, 5.89, 23.87], [5.76, 8.17, 24.74], [2.44, 8.22, 24.77], [6.93, 5.01, 24.68], [-1.31, 8.09, 24.75], [-0.49, 1.56, 24.83], [5.39, 2.58, 25.63], [-0.27, 6.12, 25.74], [5.24, 4.71, 26.22], [2.84, 1.72, 26.25], [5.12, 7.41, 26.02], [0.56, 3.99, 26.11], [2.4, 6.02, 26.54], [2.9, 8.0, 26.86], [-0.77, 2.5, 26.92], [3.72, 0.18, 27.25], [6.89, 4.4, 27.44], [3.6, 3.47, 27.4], [1.25, 2.12, 27.76], [1.81, 4.38, 27.9], [1.15, 1.89, 40.83], [8.41, 0.52, 40.09], [1.15, 0.52, 38.43], [5.51, 7.37, 37.57], [1.14, 1.89, 35.93], [8.41, 0.52, 35.08], [1.15, 0.52, 33.42], [5.51, 7.37, 32.63], [1.15, 1.87, 30.94], [8.4, 0.51, 30.24], [6.96, 1.89, 40.83], [5.5, 0.52, 40.09], [6.96, 0.52, 38.43], [2.6, 7.37, 37.57], [6.96, 1.89, 35.93], [5.5, 0.52, 35.08], [6.96, 0.51, 33.43], [2.6, 7.36, 32.63], [6.96, 1.88, 30.97], [5.51, 0.5, 30.24], [4.05, 1.89, 40.83], [2.6, 0.52, 40.09], [4.05, 0.52, 38.43], [-0.31, 7.37, 37.57], [4.05, 1.89, 35.93], [2.6, 0.52, 35.08], [4.05, 0.51, 33.43], [-0.31, 7.37, 32.63], [4.06, 1.88, 30.97], [2.61, 0.51, 30.26], [-1.76, 7.37, 40.83], [5.5, 6.0, 40.09], [-1.76, 6.0, 38.43], [5.51, 4.63, 37.57], [-1.76, 7.37, 35.93], [5.5, 6.0, 35.08], [-1.76, 6.0, 33.43], [5.51, 4.62, 32.63], [-1.76, 7.37, 30.96], [5.51, 6.0, 30.25], [4.05, 7.37, 40.83], [2.6, 6.0, 40.09], [4.05, 6.0, 38.43], [2.6, 4.63, 37.57], [4.05, 7.37, 35.93], [2.6, 6.0, 35.08], [4.06, 6.0, 33.44], [2.61, 4.63, 32.64], [4.07, 7.37, 30.97], [2.62, 5.99, 30.25], [1.15, 7.37, 40.83], [-0.31, 6.0, 40.09], [1.15, 6.0, 38.43], [-0.31, 4.63, 37.57], [1.14, 7.37, 35.93], [-0.31, 6.0, 35.08], [1.14, 5.99, 33.43], [-0.32, 4.62, 32.63], [1.15, 7.37, 30.96], [-0.3, 6.0, 30.26], [6.96, 4.63, 40.83], [5.5, 3.26, 40.09], [6.96, 3.26, 38.43], [5.51, 1.89, 37.57], [6.96, 4.63, 35.93], [5.5, 3.26, 35.08], [6.96, 3.25, 33.43], [5.51, 1.88, 32.63], [6.96, 4.63, 30.94], [5.51, 3.25, 30.26], [4.05, 4.63, 40.83], [2.6, 3.26, 40.09], [4.05, 3.26, 38.43], [2.6, 1.89, 37.57], [4.05, 4.63, 35.93], [2.6, 3.26, 35.08], [4.05, 3.25, 33.44], [2.6, 1.88, 32.63], [4.07, 4.63, 30.98], [2.61, 3.26, 30.29], [1.15, 4.63, 40.83], [-0.31, 3.26, 40.09], [1.15, 3.26, 38.43], [-0.31, 1.89, 37.57], [1.14, 4.63, 35.93], [-0.31, 3.26, 35.08], [1.15, 3.26, 33.43], [-0.3, 1.88, 32.62], [1.14, 4.63, 31.01], [-0.31, 3.25, 30.25]], "relaxed_positions_A": [[3.47, 3.19, 7.17], [1.59, 1.89, 7.46], [2.06, 4.57, 7.77], [1.92, 7.92, 7.85], [-1.05, 3.58, 7.98], [2.67, 0.12, 8.32], [6.58, 5.4, 8.36], [4.86, 4.26, 8.51], [3.65, 1.93, 8.96], [5.26, 7.29, 9.22], [0.71, 3.27, 8.97], [2.71, 6.47, 9.09], [5.87, 1.79, 9.45], [0.63, 5.91, 9.61], [5.8, 8.16, 10.48], [2.39, 8.22, 10.55], [6.92, 5.02, 10.45], [1.66, 0.06, 10.38], [8.1, 1.47, 10.49], [5.29, 2.65, 11.32], [-0.1, 6.06, 11.54], [5.06, 4.82, 11.62], [2.81, 2.0, 11.85], [5.4, 7.44, 11.9], [0.61, 4.08, 12.12], [2.28, 6.17, 12.36], [2.86, 8.16, 12.66], [-0.75, 2.69, 12.86], [3.64, 0.46, 13.01], [6.44, 4.75, 13.2], [3.53, 3.5, 13.25], [1.15, 1.62, 13.3], [-1.99, 7.75, 14.0], [2.15, 4.82, 14.1], [4.05, 5.73, 14.8], [7.94, 0.39, 14.86], [-0.58, 3.54, 14.91], [2.13, 7.7, 15.1], [5.69, 4.3, 15.24], [3.83, 1.31, 15.45], [2.13, 0.14, 15.77], [6.55, 6.06, 15.96], [2.36, 3.33, 16.27], [3.83, 7.39, 16.27], [-0.04, 2.27, 16.47], [-0.04, 6.02, 16.59], [6.55, 1.7, 16.75], [2.91, 4.11, 17.61], [-0.53, 4.11, 17.61], [4.05, 0.87, 17.61], [4.56, 4.11, 17.61], [2.36, 5.67, 17.61], [-0.58, 6.74, 18.48], [5.69, 1.96, 18.64], [2.15, 0.71, 18.75], [5.69, 6.07, 18.96], [2.36, 3.33, 18.96], [3.53, 8.19, 19.27], [-0.58, 2.05, 19.46], [-0.04, 4.04, 19.78], [2.15, 6.8, 19.99], [6.55, 4.57, 20.13], [3.53, 0.64, 20.32], [-2.28, 7.62, 20.37], [4.05, 5.73, 20.42], [3.83, 3.64, 21.13], [7.97, 0.71, 21.22], [1.15, 1.62, 21.92], [2.13, 4.5, 21.98], [2.33, 7.65, 22.03], [-0.78, 3.58, 22.22], [2.78, 0.19, 22.36], [6.73, 5.42, 22.57], [5.06, 4.2, 22.86], [3.63, 1.93, 23.13], [5.23, 7.53, 23.33], [0.94, 3.3, 23.38], [2.85, 6.37, 23.61], [5.73, 1.94, 23.7], [0.71, 5.89, 23.87], [5.77, 8.16, 24.74], [2.43, 8.21, 24.78], [6.92, 5.0, 24.69], [-1.31, 8.09, 24.77], [-0.49, 1.55, 24.83], [5.37, 2.57, 25.64], [-0.28, 6.13, 25.73], [5.24, 4.7, 26.23], [2.86, 1.71, 26.29], [5.12, 7.39, 26.01], [0.56, 3.97, 26.09], [2.42, 5.99, 26.5], [2.92, 7.98, 26.85], [-0.77, 2.49, 26.92], [3.73, 0.16, 27.29], [6.9, 4.4, 27.46], [3.6, 3.48, 27.45], [1.25, 2.1, 27.81], [1.79, 4.4, 27.86], [1.15, 1.9, 40.82], [8.42, 0.52, 40.08], [1.15, 0.52, 38.42], [5.51, 7.37, 37.55], [1.15, 1.89, 35.92], [8.42, 0.52, 35.07], [1.15, 0.53, 33.41], [5.52, 7.38, 32.63], [1.15, 1.89, 30.91], [8.41, 0.52, 30.21], [6.97, 1.9, 40.82], [5.51, 0.52, 40.08], [6.97, 0.52, 38.42], [2.61, 7.37, 37.55], [6.97, 1.89, 35.92], [5.51, 0.52, 35.07], [6.97, 0.52, 33.41], [2.6, 7.37, 32.63], [6.96, 1.89, 30.96], [5.52, 0.52, 30.21], [4.06, 1.9, 40.82], [2.6, 0.52, 40.08], [4.06, 0.52, 38.42], [-0.3, 7.37, 37.55], [4.06, 1.89, 35.92], [2.6, 0.52, 35.07], [4.06, 0.52, 33.42], [-0.31, 7.37, 32.63], [4.06, 1.88, 30.95], [2.61, 0.52, 30.24], [-1.75, 7.38, 40.82], [5.51, 6.01, 40.08], [-1.75, 6.0, 38.42], [5.51, 4.63, 37.55], [-1.76, 7.37, 35.92], [5.51, 6.0, 35.07], [-1.76, 6.01, 33.42], [5.53, 4.63, 32.63], [-1.75, 7.38, 30.94], [5.51, 6.01, 30.22], [4.06, 7.38, 40.82], [2.6, 6.01, 40.08], [4.06, 6.0, 38.42], [2.61, 4.63, 37.55], [4.06, 7.37, 35.92], [2.6, 6.0, 35.07], [4.06, 6.0, 33.42], [2.62, 4.64, 32.64], [4.07, 7.38, 30.96], [2.62, 6.01, 30.22], [1.15, 7.38, 40.82], [-0.3, 6.01, 40.08], [1.15, 6.0, 38.42], [-0.3, 4.63, 37.55], [1.15, 7.37, 35.92], [-0.3, 6.0, 35.07], [1.15, 6.0, 33.41], [-0.34, 4.63, 32.63], [1.15, 7.37, 30.94], [-0.3, 6.01, 30.22], [6.97, 4.64, 40.82], [5.51, 3.27, 40.08], [6.97, 3.26, 38.42], [5.51, 1.89, 37.55], [6.97, 4.63, 35.92], [5.51, 3.26, 35.07], [6.96, 3.25, 33.41], [5.5, 1.89, 32.63], [6.96, 4.64, 30.91], [5.51, 3.25, 30.23], [4.06, 4.64, 40.82], [2.6, 3.27, 40.08], [4.06, 3.26, 38.42], [2.61, 1.89, 37.55], [4.06, 4.63, 35.92], [2.6, 3.26, 35.07], [4.06, 3.26, 33.42], [2.6, 1.89, 32.62], [4.07, 4.63, 30.97], [2.62, 3.27, 30.27], [1.15, 4.64, 40.82], [-0.3, 3.27, 40.08], [1.15, 3.26, 38.42], [-0.3, 1.89, 37.55], [1.15, 4.63, 35.92], [-0.3, 3.26, 35.07], [1.15, 3.27, 33.4], [-0.29, 1.89, 32.61], [1.14, 4.64, 31.0], [-0.31, 3.26, 30.21]], "largest_force_eV_per_A": 0.046}, "notes_on_the_results": {"warnings": ["Bi₁₂SiO₂₀'s bare levels, and so the dipole, are those of its partly filled plane, and may be far from a real surface's. So may the line-up, where the crystals hardly bond.", "The comparison with measurements had no search of the whole zone, and took every spin–orbit shift from r²SCAN, so it doesn't test how the edges of Bi₁₂SiO₂₀ are found here."]}, "run_times": ["structure search with the learned potential PET-MAD and D3 (189 atoms): 422 s on 16 vCPUs (AMD EPYC).", "r²SCAN+rVV10 potentials and edges of a bulk crystal in our DFT code (33 atoms): 11 s on 16 vCPUs (AMD EPYC).", "HSE06 band edges of a bulk crystal in our DFT code (33 atoms): 18 s on 60 vCPUs (AMD EPYC).", "r²SCAN+rVV10 relaxation of a slab in our DFT code, 3 runs (90 to 189 atoms): 69 to 337 s each on 16 vCPUs (AMD EPYC).", "r²SCAN+rVV10 single point of a slab in our DFT code (189 atoms): 249 s on 60 vCPUs (Intel Xeon).", "r²SCAN+rVV10 single point of a slab in our DFT code, 2 runs (90 to 99 atoms): 95 to 178 s each on 16 vCPUs (AMD EPYC, Intel Xeon).", "HSE06 band edges of Bi₁₂SiO₂₀, at listed points and over the zone, in our DFT code (33 atoms): 38 s on 16 vCPUs (AMD EPYC).", "HSE06 band edges of Bi₁₂SiO₂₀ over the zone, without and with spin–orbit coupling, each started from r²SCAN, in our DFT code (33 atoms): 369 s on 16 vCPUs (Intel Xeon)."]}